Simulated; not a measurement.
{"formula": "Pt4GaSi3", "space_group": "Pm", "property": "plasma frequency and Fermi velocity", "method": {"name": "r²SCAN", "program": "The DFT code and BoltzTraP2 26.3.1", "known_error": "In our tests on 28 metals, its plasma frequencies missed the measured ones by 13% in the median and were mostly too high, most of all in the magnets Fe and FeSn, at 1.7 and 2.6 times the measured."}, "notes": ["BoltzTraP2 interpolated the bands from 1197 irreducible k-points. The sums over the Fermi surface are at 300 K, without spin–orbit coupling. The plasma frequency is Drude's, unscreened. All electrons are taken to have one mean free path λ, which isn't calculated. Correlations that make electrons heavier are left out."], "structure": {"cell": {"a": 5.606, "b": 3.587, "c": 6.056, "beta": 90.25}, "sites": [["Pt", "1a", 0, 0, 0], ["Pt", "1a", 0.493, 0, 0.9038], ["Pt", "1b", -0.0026, 0.5, 0.3766], ["Pt", "1b", 0.4831, 0.5, 0.5012], ["Ga", "1a", 0.8085, 0, 0.6094], ["Si", "1a", 0.3107, 0, 0.2795], ["Si", "1b", 0.1667, 0.5, 0.7717], ["Si", "1b", 0.6752, 0.5, 0.1169]], "relaxed_in": "r²SCAN", "starting_structure": "a guess, made by putting other elements into another crystal's structure, and relaxing or resizing it with learned potentials"}, "values": {"plasma_frequency_eV": 4.48, "rms_fermi_velocity_1e5_m_per_s": 7.6, "resistivity_times_mean_free_path_1e-16_ohm_m2": 19.4, "lowest_plasma_frequency_eV": 3.94, "highest_plasma_frequency_eV": 5.05, "resistivity_times_mean_free_path_along_best_axis_1e-16_ohm_m2": 16.4, "resistivity_times_mean_free_path_along_worst_axis_1e-16_ohm_m2": 24.1}, "ground_state": {"method": "r²SCAN", "program": "dft", "energy_above_hull_meV_per_atom": 0, "magnetic_order": "none"}, "notes_on_the_results": {"notes": ["The plasma frequency is 5.05 eV along b, 4.38 at 9° from the normal to the bc plane and 3.94 at 9° from c, with a root mean square of 4.48. On their own k-mesh, these sums have 0.20 states per eV and atom at the Fermi level.", "The resistivity times λ is 16.4 × 10⁻¹⁶ Ω m² along b, 19.1 at 9° from the normal to the bc plane and 24.1 at 9° from c, with a harmonic mean of 19.4."]}, "run_times": {"this_property": ["r²SCAN single point with band energies, 5 runs (8 atoms, 400 k-points): from 13 s (bands at 171 k-points) to 24 s (bands at 1,197 k-points) on 16 vCPUs (AMD EPYC), summing to 87 s.", "BoltzTraP2, band interpolation and Boltzmann transport, 3 runs (8 atoms, 4 bands): from 8 s (171 irreducible k-points) to 13 s (462 irreducible k-points) on 4 vCPUs (AMD EPYC), summing to 30 s.", "Together these used 25 vCPU-minutes."]}}